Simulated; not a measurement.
{"material": "Pnma ZrGe(010) on Fm-3m GeTe(110)", "family": "metals on semiconductors and insulators", "design": {"substrate": "GeTe Fm-3m", "film": "ZrGe", "fit": 1}, "method": "One abrupt interface between two stoichiometric slabs in vacuum, at 0 K, with the film strained to the substrate. Indices are on the axes of each space group's standard setting. Each crystal was relaxed beforehand in r²SCAN+rVV10 in VASP. The learned potential PET-MAD ranked its faces and endings, and with D3 chose the arrangement, and but for magnetic metals and some other magnets set the film's thinning and inner displacements and each slab's far face, which DFT holds as they are. r²SCAN+rVV10 in our DFT code (PAW, 480 eV, dipole correction) relaxed up to 6 Å on each side of the interface, and the same atoms of each slab alone, for up to three pairs of endings. The values are those of the pair with the highest work of separation less the cost of its two cuts, which is the potential's less what the bare slabs gain in DFT. Band edges are those of the unstrained bulk crystals in HSE06, plus any spin–orbit shift from r²SCAN in VASP, lined up by the atoms' potentials in each slab's middle, and followed to the interface along any field there.", "check_against_measurements": {"summary": "The barriers were compared with published measurements on 249 pairs, whatever face was measured and with a pair's two barriers related by its measured gap, and were 0.45 eV off for electrons and 0.53 for holes (root mean square), with the largest misses on wide gaps. Their differences between two substrates under one metal beat predicting none, though for electrons only narrowly without the gaps of over 5 eV, but those between two metals on one substrate didn't: they were 0.44 eV off against 0.38, though 70% of those measured at 0.2 eV or more had the right sign. The works were compared with those of 62 pairs, mostly from liquid drops on ceramics or glass and then raised by 28% (the median by which the solid metals' calculated surface energies exceed their liquids' measured surface tensions), and were 0.76 J/m² too high on average, most of all on nitrides, SiC and diamond, and their differences were worse than predicting none (1.04 against 0.54 J/m²). The dipole is unchecked. Where two metals' barriers were calculated to differ by 0.65 eV or more, the measured difference was typically a third of that, so a ranking of metals is the calculation's, and may not hold in real contacts. The 25 electron barriers that were calculated at 0.6 eV or less, with 1.5 eV or more for holes, were 0.5 eV too low on average. About a fifth of the library was added after this comparison: most of its magnets, ordered alloys and semimetals, every crystal of over 24 atoms, and those with Pr, Nd or a noble gas. Eleven electron barriers with those metals, seven of them Cr's, were then 0.77 eV off, or 0.43 without Cr on BN, which was 2.2 eV too low. Three more were stopped unfinished.", "properties": {"electron barrier": {"bar": "missed, with an error in a change of substrate of 0.63 eV, against a bar of 0.40 and 1.31 for predicting no change", "least_change_taken_as_resolved": "0.65 eV"}, "hole barrier": {"bar": "missed, with an error in a change of substrate of 0.80 eV, against a bar of 0.40 and 1.71 for predicting no change", "least_change_taken_as_resolved": "0.8 eV"}}, "failed": {"a barrier's change between two metals on one substrate": "an error of 0.44 eV, against a bar of 0.40 and 0.38 for predicting no change", "work of separation": "an error in a change of 1.04 J/m², against a bar of 0.45 and 0.54 for predicting no change"}}, "known_limit": "Against measurements of liquid metals on crystals with a gap, this method's works of separation did worse than predicting no change. They are those of ideal, clean faces, and can be many times the measured ones, above all on diamond, SiC and nitrides. Our DFT code often warns that a k-mesh, which is shifted off Γ, lacks the crystal's symmetry. For 107 bulk crystals with that warning, the HSE06 gaps were within 0.1 eV of VASP's. Its effect on the slabs is untested.", "warnings": ["Spin–orbit coupling may close or invert GeTe's gap, which these edges don't allow for, so they may be out by a few tenths of an eV.", "Nothing tests how far the two crystals would react in time, or whether this interface could be grown. Other faces, endings or oxygen contents can give very different values."], "caution": "Some of these results are doubtful; see the notes after them.", "substrate": {"formula": "GeTe", "space_group": "Fm-3m", "lattice_lengths_A": [5.945, 5.945, 5.945], "face": "(110)", "cells_in_the_ending": 1, "outer_planes_before_relaxing": "GeTe, GeTe at 2.1 Å", "on_the_relaxed_bare_face": "each element's outermost atom lies at a depth of 0.0 Å for Te and 0.3 Å for Ge", "hse06_gap_eV": 0.28, "r2scan_rvv10_gap_without_spin_orbit_coupling_eV": 0.12, "spin_orbit_coupling_included": true, "bare_ionisation_energy_eV": 4.54, "bare_electron_affinity_eV": 4.26}, "film": {"formula": "ZrGe", "space_group": "Pnma", "lattice_lengths_A": [7.081, 3.903, 5.399], "face": "(010)", "cells_in_the_ending": 1, "outer_planes_before_relaxing": "Zr₂Ge₂, Zr₂Ge₂ at 2.0 Å", "on_the_relaxed_bare_face": "each element's outermost atom lies at a depth of 0.0 Å for Ge and 0.3 Å for Zr", "note": "The lattice lengths are the unstrained crystal's, and the bare levels the strained film's.", "bare_work_function_eV": 3.58}, "fit": "2 cells of ZrGe(010) on 3 of GeTe(110), with [100] along [1-1-2], in 75.0 Å² and 114 atoms; the film is strained by +2.8% and −4.7% in the plane and +0.7% along its normal", "values": {"electron_barrier_eV": 0.33, "hole_barrier_eV": -0.05, "work_of_separation_J_per_m2": 1.57, "shortest_distance_across_A": 2.55, "interface_dipole_eV": -1.02}, "standard_errors": {"electron_barrier_eV": 0.2, "hole_barrier_eV": 0.2, "interface_dipole_eV": 0.2}, "definitions": {"electron_barrier_eV": "The substrate's conduction edge less the Fermi level.", "hole_barrier_eV": "The Fermi level less the substrate's valence edge.", "work_of_separation_J_per_m2": "The energy to part the interface into two relaxed slabs, with the film still strained.", "shortest_distance_across_A": "The shortest distance between an atom of the substrate and one of the film.", "interface_dipole_eV": "How far joining raises the film's levels against the substrate's, from where a common vacuum level puts them.", "standard_errors": "Rough allowances for tied endings, a field in a slab, charge in r²SCAN's bands or a semimetal's gap on the k-mesh. They aren't statistical, and leave out the method's own error."}, "search": ["the learned potential PET-MAD, with D3's dispersion, relaxed 30 placings of 2 pairs of endings, and has a work of separation of 1.64 J/m² for this one", "GeTe ends, before relaxing and in one cell of its face, in GeTe, GeTe at 2.1 Å", "ZrGe ends, before relaxing and in one cell of its face, in Zr₂Ge₂, Zr₂Ge₂ at 2.0 Å"], "other_endings": ["in the same DFT with ZrGe ending in ZrGe, Zr₂Ge₂ at 2.0 Å (the cut goes through a plane of Zr₂Ge₂, and leaves it partly filled, with ZrGe), which ranks 0.55 J/m² behind: electron barrier 0.48 eV, hole barrier −0.20 eV, dipole −1.03 eV and work of separation 1.23 J/m², with a bare work function of 3.71 eV for ZrGe and Ge–Ge nearest across (its joined cell's furthest atom, of Ge, moved 1.93 Å; less sure, for charge in r²SCAN's own bands, a negative barrier, a rearranged joined cell and the start of a reaction or of mixing)"], "bonding": "shortest distance across 2.55 Å (Ge–Ge, the film's atom first); contacts within 1.17 times their covalent radii and 0.7 Å of both atoms' shortest: Ge–Ge 4.0 per nm² at 2.55–2.76 Å, Zr–Ge 8.0 per nm² at 2.72–3.24 Å, Zr–Te 5.3 per nm² at 2.86–3.25 Å", "structure": {"cell_A": [[4.204, 5.945, 0.0], [-8.407, 5.945, 0.0], [0.0, 0.0, 48.0]], "symbols": "Ge Te Ge Te Ge Te Ge Te Ge Te Ge Te Ge Te Ge Te Ge Te Ge Te Ge Te Ge Te Ge Te Ge Te Ge Te Ge Te Ge Te Ge Te Ge Te Ge Te Ge Te Ge Te Ge Te Ge Te Ge Te Ge Te Ge Te Ge Te Ge Te Ge Te Ge Te Ge Te Ge Te Zr Zr Ge Ge Zr Zr Ge Ge Zr Zr Ge Ge Zr Zr Ge Ge Zr Zr Ge Ge Zr Zr Ge Ge Zr Zr Ge Ge Zr Zr Ge Ge Zr Zr Ge Ge Zr Zr Ge Ge Zr Zr Ge Ge Zr Zr Ge Ge", "substrate_atoms": 66, "positions_from_the_learned_potential_A": [[-4.2, 6.12, 7.65], [-4.2, 8.83, 7.36], [-2.1, 8.98, 9.24], [-2.1, 5.88, 9.49], [-4.2, 6.14, 11.77], [-4.2, 8.86, 11.69], [-2.1, 8.92, 13.72], [-2.1, 5.94, 13.72], [-4.2, 5.94, 15.82], [-4.2, 8.92, 15.82], [-2.1, 8.92, 17.93], [-2.1, 5.94, 17.93], [-4.2, 5.94, 20.03], [-4.2, 8.92, 20.03], [-2.1, 8.92, 22.13], [-2.1, 5.94, 22.13], [-4.07, 6.05, 24.34], [-4.22, 8.86, 24.22], [-2.27, 9.01, 26.32], [-2.1, 5.91, 26.37], [-4.92, 4.93, 29.6], [-4.18, 8.94, 28.44], [0.0, 0.17, 7.65], [0.0, 2.89, 7.36], [2.11, 3.04, 9.24], [-6.3, 5.88, 9.49], [0.0, 0.19, 11.77], [-0.0, 2.92, 11.69], [-6.31, 8.92, 13.72], [-6.31, 5.94, 13.72], [0.0, 0.0, 15.82], [0.0, 2.97, 15.82], [2.1, 2.97, 17.93], [-6.31, 5.94, 17.93], [0.0, 0.0, 20.03], [0.0, 2.97, 20.03], [2.1, 2.97, 22.13], [-6.31, 5.94, 22.13], [-8.24, 6.06, 24.21], [0.05, 2.92, 24.18], [2.16, 3.06, 26.48], [-6.31, 5.89, 26.32], [0.15, 0.29, 28.34], [-0.12, 2.96, 28.25], [0.0, 6.12, 7.65], [0.0, 8.83, 7.36], [-2.1, 3.04, 9.24], [2.1, 5.88, 9.49], [0.0, 6.14, 11.77], [-0.0, 8.86, 11.69], [-2.1, 2.97, 13.72], [2.1, 5.94, 13.72], [0.0, 5.94, 15.82], [-0.0, 8.92, 15.82], [-2.1, 2.97, 17.93], [2.1, 5.94, 17.93], [0.0, 5.94, 20.03], [-0.0, 8.92, 20.03], [-2.1, 2.97, 22.13], [2.1, 5.94, 22.13], [-0.14, 6.07, 24.29], [-0.02, 8.87, 24.17], [-2.07, 3.2, 26.13], [2.18, 5.87, 26.59], [0.62, 6.07, 28.83], [0.09, 8.79, 28.11], [-4.76, 4.47, 40.36], [-1.51, 6.64, 40.36], [-2.02, 3.86, 40.64], [1.2, 6.04, 40.64], [-0.04, 4.41, 38.58], [1.06, 8.09, 38.58], [-2.83, 5.1, 38.55], [-1.56, 8.66, 38.55], [-4.69, 4.4, 36.61], [-1.6, 6.68, 36.61], [-1.9, 3.69, 36.62], [1.0, 6.09, 36.62], [-0.04, 4.41, 34.67], [1.06, 8.08, 34.68], [-2.85, 5.12, 34.68], [-1.54, 8.67, 34.69], [-4.69, 4.39, 32.72], [-1.59, 6.68, 32.76], [-1.91, 3.71, 32.75], [1.02, 6.11, 32.68], [-0.03, 4.32, 30.83], [-3.15, 2.23, 30.81], [-2.64, 5.12, 30.66], [-1.65, 8.61, 30.73], [-0.56, 1.5, 40.36], [-5.71, 9.61, 40.36], [-6.23, 6.83, 40.64], [-3.0, 9.01, 40.64], [-4.24, 7.38, 38.58], [-3.14, 11.06, 38.58], [1.37, 2.12, 38.55], [2.64, 5.68, 38.55], [-0.48, 1.43, 36.61], [2.61, 3.7, 36.61], [-6.1, 6.66, 36.62], [-3.2, 9.07, 36.62], [-4.25, 7.38, 34.68], [-3.15, 11.05, 34.68], [1.37, 2.14, 34.67], [2.65, 5.68, 34.66], [-0.5, 1.42, 32.72], [2.58, 3.69, 32.69], [-6.13, 6.65, 32.74], [-3.19, 9.08, 32.72], [-4.23, 7.36, 30.84], [-3.22, 11.01, 30.72], [-6.99, 7.9, 30.72], [2.53, 5.73, 30.64]], "relaxed_positions_A": [[-4.2, 6.12, 7.65], [-4.2, 8.83, 7.36], [-2.1, 8.98, 9.24], [-2.1, 5.88, 9.49], [-4.2, 6.14, 11.77], [-4.2, 8.86, 11.69], [-2.1, 8.92, 13.72], [-2.1, 5.94, 13.72], [-4.2, 5.94, 15.82], [-4.2, 8.92, 15.82], [-2.1, 8.92, 17.93], [-2.1, 5.94, 17.93], [-4.2, 5.94, 20.03], [-4.2, 8.92, 20.03], [-2.1, 8.92, 22.13], [-2.1, 5.94, 22.13], [-4.04, 6.1, 24.28], [-4.2, 8.89, 24.2], [-2.24, 9.02, 26.31], [-2.08, 5.96, 26.32], [-4.95, 4.99, 29.6], [-4.19, 8.94, 28.45], [0.0, 0.17, 7.65], [0.0, 2.89, 7.36], [2.11, 3.04, 9.24], [-6.3, 5.88, 9.49], [0.0, 0.19, 11.77], [-0.0, 2.92, 11.69], [-6.31, 8.92, 13.72], [-6.31, 5.94, 13.72], [0.0, 0.0, 15.82], [0.0, 2.97, 15.82], [2.1, 2.97, 17.93], [-6.31, 5.94, 17.93], [0.0, 0.0, 20.03], [0.0, 2.97, 20.03], [2.1, 2.97, 22.13], [-6.31, 5.94, 22.13], [-8.24, 6.1, 24.17], [0.05, 2.96, 24.16], [2.18, 3.06, 26.52], [-6.29, 5.92, 26.3], [0.26, 0.29, 28.3], [-0.1, 2.98, 28.25], [0.0, 6.12, 7.65], [0.0, 8.83, 7.36], [-2.1, 3.04, 9.24], [2.1, 5.88, 9.49], [0.0, 6.14, 11.77], [-0.0, 8.86, 11.69], [-2.1, 2.97, 13.72], [2.1, 5.94, 13.72], [0.0, 5.94, 15.82], [0.0, 8.92, 15.82], [-2.1, 2.97, 17.93], [2.1, 5.94, 17.93], [0.0, 5.94, 20.03], [0.0, 8.92, 20.03], [-2.1, 2.97, 22.13], [2.1, 5.94, 22.13], [-0.14, 6.1, 24.23], [-0.03, 8.9, 24.17], [-2.05, 3.24, 26.16], [2.21, 5.88, 26.67], [0.74, 6.06, 28.91], [0.11, 8.88, 28.14], [-4.78, 4.45, 40.44], [-1.53, 6.61, 40.44], [-2.04, 3.83, 40.72], [1.19, 6.01, 40.72], [-0.06, 4.38, 38.66], [1.04, 8.06, 38.66], [-2.85, 5.07, 38.63], [-1.58, 8.63, 38.63], [-4.7, 4.38, 36.69], [-1.62, 6.65, 36.69], [-1.92, 3.66, 36.7], [0.99, 6.07, 36.7], [-0.05, 4.42, 34.72], [1.07, 8.07, 34.73], [-2.87, 5.1, 34.74], [-1.55, 8.64, 34.74], [-4.7, 4.36, 32.77], [-1.62, 6.65, 32.8], [-1.91, 3.69, 32.79], [1.0, 6.11, 32.72], [-0.03, 4.31, 30.87], [-3.17, 2.21, 30.83], [-2.67, 5.09, 30.73], [-1.67, 8.61, 30.78], [-0.57, 1.48, 40.44], [-5.73, 9.58, 40.44], [-6.24, 6.81, 40.72], [-3.02, 8.98, 40.72], [-4.26, 7.36, 38.66], [-3.16, 11.04, 38.66], [1.35, 2.1, 38.63], [2.62, 5.66, 38.63], [-0.5, 1.41, 36.69], [2.59, 3.68, 36.69], [-6.12, 6.63, 36.7], [-3.22, 9.04, 36.7], [-4.26, 7.39, 34.73], [-3.15, 11.04, 34.74], [1.34, 2.12, 34.74], [2.64, 5.66, 34.72], [-0.51, 1.39, 32.77], [2.56, 3.66, 32.77], [-6.13, 6.64, 32.79], [-3.2, 9.07, 32.77], [-4.24, 7.38, 30.84], [-3.22, 11.02, 30.75], [-6.99, 7.91, 30.78], [2.56, 5.7, 30.71]], "largest_force_eV_per_A": 0.05}, "notes_on_the_results": {"warnings": ["The Fermi level has reached r²SCAN's own valence band, whose carriers hold it back, so the barriers are less sure. The edges are read just behind the relaxed atoms.", "A negative barrier's size isn't reliable, since the edges were corrected after the charge had settled, and the k-mesh misses the band's extremum. It means that there is little or no barrier, and that the other is about the gap.", "The joined cell has rearranged, moving an atom of Ge in GeTe by 1.7 Å, and another search could end elsewhere.", "The crystals have begun to react or mix, and the values include that. These atoms have lost at least half of their shortest bonds to their own crystal, and are bonded to the other: 1 Ge of GeTe (from Te to Ge)."]}, "run_times": ["structure search with the learned potential PET-MAD and D3 (114 atoms): 201 s on 16 vCPUs (Intel Xeon).", "r²SCAN+rVV10 potentials and edges of a bulk crystal in our DFT code (2 atoms): 3 s on 16 vCPUs (AMD EPYC).", "HSE06 band edges of a bulk crystal in our DFT code (2 atoms): 5 s on 16 vCPUs (AMD EPYC).", "r²SCAN+rVV10 relaxation of a slab in our DFT code, 5 runs (48 to 114 atoms): 44 to 431 s each on 16 vCPUs (AMD EPYC, Intel Xeon).", "r²SCAN+rVV10 single point of a slab in our DFT code, 2 runs (114 atoms): 203 to 269 s each on 60 vCPUs (Intel Xeon).", "r²SCAN+rVV10 single point of a slab in our DFT code, 3 runs (48 to 66 atoms): 38 to 116 s each on 16 vCPUs (AMD EPYC)."]}